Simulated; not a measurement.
{"property": "how strain changes a point defect's energies", "host": "monoclinic HfO2", "formula": "HfO2", "defect": "N on a site of O paired with Sn on a site of Hf", "symbol": "N_O–Sn_Hf", "method": "Plane-wave PAW DFT, in a supercell of 144 sites with one k-point away from Γ, Gaussian smearing of 0.01 eV and no symmetry, at 0 K and without vibrations, dispersion or spin–orbit coupling. Each charge starts from its own lowest site, structure and spin, which a search of many sites, rebonded shapes and random moves had found in r²SCAN and HSE06, without strain and with an older build. HSE06 relaxed the atoms to 0.005 eV/Å without strain, and to 0.01 at each strain of the series. DD-r²SCAN and r²SCAN each moved the atoms again, without strain. Each method has its own lattice and elastic constants, and its cutoff's middle is 510 eV in HSE06, 570 eV in DD-r²SCAN and 570 eV in r²SCAN. DD-r²SCAN is a dielectric-dependent global hybrid on r²SCAN, whose 22.0% of exact exchange is the inverse of r²SCAN's optical permittivity. Each relaxed cell was searched for lower electronic states, with an open shell's net spin held. A strained one starts from the unstrained structure and magnetic order, so another form may come lower under strain. Dipoles come from the stress less the perfect supercell's, averaged over the defect's own symmetry. Charged formation energies have Kumagai and Oba's correction, with r²SCAN's static permittivity and its slope in the strain. Their dipoles take the band edge's own slope, in place of the program's estimated offset.", "known_error": "Against measurements, and as a share of their mean size, HSE06 missed the volumes of 12 dopants in Si, Ge, GaAs and diamond by 20% on average, the pressure shifts of 16 levels in Si, Ge, GaAs and InP by 19%, and the traceless dipoles of 6 defects in Si and diamond by 26%, with every clear sign right. Most of those levels' shifts are largely the band's own. No other host was checked, and so no oxide or nitride.", "definitions": "Strain and stress are positive in tension. The conventional cell's a lies along x and its b in the plane of x and y, and tensors are listed as xx, yy, zz, yz, xz and xy. The elastic dipole is minus the formation energy's slope in the strain, with the atoms' chemical potentials fixed. The relaxation volume is that energy's slope in the pressure, where 1 Å³ is 6.24 meV/GPa. It's the crystal's change of volume at a fixed number of sites. An atom's listed neighbours are only its nearest, and may leave out bonds that are over about a tenth longer. A charged defect's values depend on where its electrons go, and have the Fermi level tied to the valence band's top unless they name the conduction band. Where a strain splits either edge, dipoles and slopes take its mean, while the series takes the highest valence state and the lowest conduction one. Under biaxial strain the crystal is a film on the named plane with a free face, and under uniaxial stress a bar along the named direction with free sides, both by linear elasticity. The values hold only for the printed form and its copies under the host's symmetry. Any form on an unlike site or along an unlike bond wasn't strained, though it can lie close in energy and have slopes of the other sign.", "notes": ["By the search it can also take the charge -3, +4 and +5, at which it wasn't strained.", "All the methods share a supercell and k-point that needn't have the host's symmetry. Where an unpaired electron has nearly equal orbitals to choose from, that can pick one or turn the dipole."], "host_crystal": {"space_group": "P2_1/c", "a_b_c_Å": {"HSE06": [5.127, 5.174, 5.302], "DD-r²SCAN": [5.102, 5.164, 5.274], "r²SCAN": [5.113, 5.182, 5.295]}, "β_in_HSE06_degrees": 99.6, "volume_per_atom_Å3": {"HSE06": 11.56, "DD-r²SCAN": 11.42, "r²SCAN": 11.53}, "bulk_modulus_GPa": {"HSE06": 209, "DD-r²SCAN": 202, "r²SCAN": 195}, "elastic_constants_in_HSE06_GPa": {"C11": 358, "C12": 180, "C13": 107, "C15": 45, "C22": 421, "C23": 174, "C25": -9, "C33": 305, "C35": 2, "C44": 97, "C46": -11, "C55": 101, "C66": 141}, "band_gap_eV": {"HSE06": 5.72, "DD-r²SCAN": 6.59, "r²SCAN": 4.59}, "gap_under_pressure_meV_per_GPa": {"HSE06": 0.4, "DD-r²SCAN": 7.8, "r²SCAN": 5.4}, "dipole_to_add_per_unit_charge_for_the_conduction_band_in_HSE06_eV": [0.9, 1.7, -2.1, 0.0, -2.7, 0.0]}, "states": [{"charge": 2, "net_spin_μB": 1, "structure_in_HSE06": {"point_group_within_0.04_Å": "1", "in_words": "One Sn has 6 O at 2.01 to 2.21 Å, and lies on a site of Hf, which in the perfect crystal has 7 neighbours at a mean 2.15 Å. One N has 1 O at 1.38 Å and 2 Hf at 2.13 to 2.24 Å, and lies 0.95 Å from a site of O, which in the perfect crystal has 3 neighbours at a mean 2.08 Å. The host's other largest moves are O by 0.59 Å. The largest moments, in μB, are 0.68 on N and 0.13 on O.", "nearest_atoms_Å": ["Sn -0.39 0.37 -1.48", "N 0.40 -0.40 1.46", "O 0.23 -0.83 2.76", "O 1.32 1.29 -0.94", "O -1.03 1.76 -2.81", "O 0.78 -1.19 -2.02", "O -1.72 -0.82 -0.40", "Hf -0.93 -2.05 1.21", "O -1.41 1.81 -0.19", "O -1.51 -0.74 -3.04", "Hf 2.23 0.77 0.90"]}, "Bader_charges_and_volumes_in_HSE06": "Sn +2.59 e and 10.5 Å³; N -0.51 e and 11.6 Å³; the perfect host's Hf +2.77 e and 9.8 Å³; the perfect host's O -1.39 e and 12.5 Å³", "elastic_dipole_eV": {"HSE06": [2.4, 4.9, 6.4, 1.4, 5.1, 1.1], "DD-r²SCAN": [1.7, 4.9, 4.8, 1.5, 5.3, 1.3], "r²SCAN": [2.9, 5.6, 5.5, 1.4, 5.1, 1.0]}, "relaxation_volume_Å3": {"HSE06": 2.8, "DD-r²SCAN": 1.7, "r²SCAN": 2.6}, "relaxation_volume_with_the_Fermi_level_at_the_conduction_band_Å3": {"HSE06": 2.9, "DD-r²SCAN": 4.2, "r²SCAN": 4.4}, "slopes_of_the_formation_energy": {"meV_per_%_of_biaxial_strain": {"(0 0 1)": {"HSE06": 3, "DD-r²SCAN": -4, "r²SCAN": -17}}, "meV_per_%_of_strain_under_uniaxial_stress": {"[1 0 0]": {"HSE06": 28, "DD-r²SCAN": 34, "r²SCAN": 24}}}}, {"charge": 1, "net_spin_μB": 0, "structure_in_HSE06": {"point_group_within_0.1_Å": "1", "in_words": "One Sn has 5 O at 2.04 to 2.18 Å and 1 N at 2.10 Å, and lies on a site of Hf, which in the perfect crystal has 7 neighbours at a mean 2.15 Å. One N has 1 O at 1.48 Å, 1 Sn at 2.10 Å and 2 Hf at 2.19 to 2.21 Å, and lies 0.52 Å from a site of O, which in the perfect crystal has 3 neighbours at a mean 2.08 Å. The host's other largest moves are O by 0.91 Å.", "nearest_atoms_Å": ["Sn -0.64 -0.63 0.54", "N 0.65 0.61 -0.56", "O 0.84 0.09 -1.93", "O 1.01 -1.76 0.90", "O -1.37 -1.95 -0.90", "O 0.14 0.23 2.28", "O -2.23 0.54 1.42", "O -1.78 -2.07 1.71", "Hf -0.39 1.75 -2.12", "Hf 2.22 2.05 0.03"]}, "Bader_charges_and_volumes_in_HSE06": "Sn +2.54 e and 10.0 Å³; N -0.94 e and 11.4 Å³", "elastic_dipole_eV": {"HSE06": [3.9, 1.8, 5.6, -2.9, 7.5, -2.3], "DD-r²SCAN": [4.1, 1.4, 5.4, -3.1, 7.5, -2.3], "r²SCAN": [4.9, 2.4, 5.9, -2.9, 7.0, -2.1]}, "relaxation_volume_Å3": {"HSE06": 2.4, "DD-r²SCAN": 2.2, "r²SCAN": 3.0}, "relaxation_volume_with_the_Fermi_level_at_the_conduction_band_Å3": {"HSE06": 2.4, "DD-r²SCAN": 3.4, "r²SCAN": 3.8}, "slopes_of_the_formation_energy": {"meV_per_%_of_biaxial_strain": {"(0 0 1)": {"HSE06": 20, "DD-r²SCAN": 18, "r²SCAN": 4}}, "meV_per_%_of_strain_under_uniaxial_stress": {"[1 0 0]": {"HSE06": 11, "DD-r²SCAN": 7, "r²SCAN": 1}}}}, {"charge": -1, "net_spin_μB": 0, "structure_in_HSE06": {"point_group_within_0.1_Å": "1", "in_words": "One Sn has 5 O at 2.04 to 2.25 Å and 1 N at 2.05 Å, and lies on a site of Hf, which in the perfect crystal has 7 neighbours at a mean 2.15 Å. One N has 1 Sn at 2.05 Å and 3 Hf at 2.15 to 2.22 Å, and lies on a site of O, which in the perfect crystal has 4 neighbours at a mean 2.20 Å.", "nearest_atoms_Å": ["Sn 0.35 0.65 0.71", "N -0.36 -0.65 -0.71", "O 2.09 -0.37 1.02", "O 1.44 2.21 -0.05", "O 1.06 1.39 2.57", "Hf -1.90 -1.80 0.24", "O -1.24 1.82 1.62", "Hf -1.47 0.33 -2.33", "Hf 0.71 -2.20 -1.88", "O -0.81 -0.83 1.96"]}, "Bader_charges_and_volumes_in_HSE06": "Sn +2.52 e and 10.2 Å³; N -1.73 e and 13.5 Å³", "elastic_dipole_eV": {"HSE06": [7.4, 0.0, 4.0, -1.9, 1.6, -2.1], "DD-r²SCAN": [8.1, -0.4, 5.5, -1.9, 1.4, -2.3], "r²SCAN": [8.2, 0.5, 5.2, -1.7, 1.4, -2.0]}, "relaxation_volume_Å3": {"HSE06": 3.5, "DD-r²SCAN": 4.7, "r²SCAN": 4.8}, "relaxation_volume_with_the_Fermi_level_at_the_conduction_band_Å3": {"HSE06": 3.5, "DD-r²SCAN": 3.4, "r²SCAN": 3.9}, "slopes_of_the_formation_energy": {"meV_per_%_of_biaxial_strain": {"(0 0 1)": {"HSE06": -31, "DD-r²SCAN": -21, "r²SCAN": -32}}, "meV_per_%_of_strain_under_uniaxial_stress": {"[1 0 0]": {"HSE06": -61, "DD-r²SCAN": -71, "r²SCAN": -68}}}}], "levels": [{"transition": "(+2/+1)", "notes": ["These charges' lowest forms are different centres, on unlike sites, along unlike axes or with their parts exchanged. So this level and its shifts hold only if the defect can move from one to the other."], "above_the_valence_band_eV": {"HSE06": 1.68, "DD-r²SCAN": 2.21, "r²SCAN": 0.95}, "growth_of_its_distance_from_the_valence_band_meV_per_GPa": {"HSE06": -3, "DD-r²SCAN": 3, "r²SCAN": 2}, "growth_of_its_distance_from_the_conduction_band_meV_per_GPa": {"HSE06": 3, "DD-r²SCAN": 5, "r²SCAN": 3}}, {"transition": "(+1/-1)", "notes": ["These charges' lowest forms are different centres, on unlike sites, along unlike axes or with their parts exchanged. So this level and its shifts hold only if the defect can move from one to the other."], "above_the_valence_band_eV": {"HSE06": 1.73, "DD-r²SCAN": 2.11, "r²SCAN": 0.91}, "growth_of_its_distance_from_the_valence_band_meV_per_GPa": {"HSE06": 4, "DD-r²SCAN": 8, "r²SCAN": 6}, "growth_of_its_distance_from_the_conduction_band_meV_per_GPa": {"HSE06": -3, "DD-r²SCAN": 0, "r²SCAN": 0}}], "agreement_of_the_methods": "Each of the defect's volumes and slopes has 3 methods. Of the 14 that aren't close to zero, they differ on the sign of 1 (the biaxial slope for the charge +2 on (0 0 1)), and their range is a median 36% of the largest size. They agree on the order of the charges' volumes.", "series_in_HSE06": {"hydrostatic_pressure": {"volume_change_%": [-1.5, 0.0, 1.5], "pressure_GPa": [3.05, 0.0, -3.16], "band_gap_eV": [5.732, 5.718, 5.723], "charge_+2": {"change_in_formation_energy_meV": [47, 0, -67], "the_same_at_the_conduction_band_meV": [75, 0, -57], "mean_distance_from_Sn_to_its_6_nearest_O_Å": [2.081, 2.092, 2.103], "mean_distance_from_N_to_its_1_nearest_O_Å": [1.376, 1.378, 1.379]}, "charge_+1": {"change_in_formation_energy_meV": [48, 0, -50], "the_same_at_the_conduction_band_meV": [62, 0, -46], "mean_distance_from_Sn_to_its_5_nearest_O_Å": [2.103, 2.11, 2.117], "mean_distance_from_N_to_its_1_nearest_O_Å": [1.477, 1.478, 1.479]}, "charge_-1": {"change_in_formation_energy_meV": [80, 0, -59], "mean_distance_from_Sn_to_its_5_nearest_O_Å": [2.12, 2.128, 2.137], "mean_distance_from_N_to_its_1_nearest_Sn_Å": [2.042, 2.049, 2.056]}, "(+2/+1)_between_different_centres_above_the_valence_band_eV": [1.685, 1.684, 1.7], "(+1/-1)_between_different_centres_above_the_valence_band_eV": [1.75, 1.734, 1.73]}, "biaxial_strain_on_(0 0 1)": {"strain_%": [-2.0, -1.0, 0.0, 1.0, 2.0], "stress_GPa": [-8.91, -4.41, 0.0, 4.24, 8.28], "volume_change_per_unit_strain": 1.08, "band_gap_eV": [5.882, 5.782, 5.718, 5.67, 5.63], "rise_of_the_valence_top_beyond_its_mean_slope_meV": [-37, -8, 0, -7, -28], "charge_+2": {"change_in_formation_energy_meV": [-91, -21, 0, -16, -62], "the_same_at_the_conduction_band_meV": [237, 106, 0, -112, -238], "mean_distance_from_Sn_to_its_6_nearest_O_Å": [2.078, 2.085, 2.092, 2.1, 2.108], "mean_distance_from_N_to_its_1_nearest_O_Å": [1.375, 1.376, 1.378, 1.379, 1.38]}, "charge_+1": {"change_in_formation_energy_meV": [-92, -32, 0, 9, -2], "the_same_at_the_conduction_band_meV": [71, 31, 0, -39, -90], "mean_distance_from_Sn_to_its_5_nearest_O_Å": [2.091, 2.1, 2.11, 2.119, 2.129], "mean_distance_from_N_to_its_1_nearest_O_Å": [1.467, 1.473, 1.478, 1.483, 1.488]}, "charge_-1": {"change_in_formation_energy_meV": [80, 35, 0, -30, -56], "mean_distance_from_Sn_to_its_5_nearest_O_Å": [2.101, 2.114, 2.128, 2.142, 2.159], "mean_distance_from_N_to_its_1_nearest_Sn_Å": [2.036, 2.043, 2.049, 2.054, 2.059]}, "(+2/+1)_between_different_centres_above_the_valence_band_eV": [1.682, 1.673, 1.684, 1.709, 1.744], "(+1/-1)_between_different_centres_above_the_valence_band_eV": [1.82, 1.768, 1.734, 1.715, 1.707], "notes": ["At +2%, the two levels of the charge +1 are in reverse order, so these forms give it no stable range there, though another of its centres might."]}, "uniaxial_stress_along_[1 0 0]": {"strain_%": [-1.0, 0.0, 1.0], "stress_GPa": [-2.48, 0.0, 2.59], "volume_change_per_unit_strain": 0.49, "band_gap_eV": [5.737, 5.718, 5.7], "charge_+2": {"change_in_formation_energy_meV": [-27, 0, 23], "the_same_at_the_conduction_band_meV": [10, 0, -14], "mean_distance_from_Sn_to_its_6_nearest_O_Å": [2.089, 2.092, 2.095], "mean_distance_from_N_to_its_1_nearest_O_Å": [1.377, 1.378, 1.379]}, "charge_+1": {"change_in_formation_energy_meV": [-9, 0, 11], "the_same_at_the_conduction_band_meV": [10, 0, -8], "mean_distance_from_Sn_to_its_5_nearest_O_Å": [2.107, 2.11, 2.113], "mean_distance_from_N_to_its_1_nearest_O_Å": [1.477, 1.478, 1.48]}, "charge_-1": {"change_in_formation_energy_meV": [62, 0, -58], "mean_distance_from_Sn_to_its_5_nearest_O_Å": [2.126, 2.128, 2.13], "mean_distance_from_N_to_its_1_nearest_Sn_Å": [2.049, 2.049, 2.049]}, "(+2/+1)_between_different_centres_above_the_valence_band_eV": [1.702, 1.684, 1.672], "(+1/-1)_between_different_centres_above_the_valence_band_eV": [1.77, 1.734, 1.7]}}, "run_times": ["HSE06 relaxation and search for lower states of the perfect supercell, in the DFT code (144 atoms): 42 s on one H200.", "HSE06 relaxation and search for lower states, in the DFT code, 3 runs (144 atoms): 43 to 45 s each on one H100.", "HSE06 relaxations and searches for lower states under strain of the perfect supercell, in the DFT code, 2 runs (144 atoms): 76 to 92 s each on one H200.", "HSE06 relaxations and searches for lower states under strain of the perfect supercell, in the DFT code (144 atoms): 138 s on one H100.", "HSE06 relaxations and searches for lower states under strain, in the DFT code, 3 runs (144 atoms): 294 to 313 s each on one H100.", "DD-r²SCAN relaxation and search for lower states of the perfect supercell, in the DFT code (144 atoms): 56 s on one H200.", "DD-r²SCAN relaxation and search for lower states, in the DFT code, 3 runs (144 atoms): 58 to 79 s each on one H100.", "r²SCAN relaxation and search for lower states of the perfect supercell, in the DFT code (144 atoms): 178 s on 16 vCPUs (AMD EPYC).", "r²SCAN relaxation and search for lower states, in the DFT code, 3 runs (144 atoms): 263 to 273 s each on 16 vCPUs (AMD EPYC 9755, Intel Xeon 6975P-C)."]}